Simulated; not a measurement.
{"material": "Cm AlGa₃N₄(010) [wurtzite (11-20)] on P6₃/mmc AgCoO₂(0001)", "family": "junctions of semiconductors and insulators", "design": {"substrate": "AgCoO2", "film": "AlGa3N4", "fit": 1}, "method": "One abrupt interface between two stoichiometric slabs in vacuum, at 0 K, with the film strained to the substrate. Indices are on the axes of each space group's standard setting. Each crystal was relaxed beforehand in r²SCAN+rVV10 in VASP. The learned potential PET-MAD ranked its faces and endings, and with D3 chose the arrangement, and but for magnetic metals and some other magnets set the film's thinning and inner displacements and each slab's far face, which DFT holds as they are. r²SCAN+rVV10 in our DFT code (PAW, 480 eV, dipole correction) relaxed up to 6 Å on each side of the interface, and the same atoms of each slab alone, for up to three pairs of endings. The values are those of the pair with the highest work of separation less the cost of its two cuts, which is the potential's less what the bare slabs gain in DFT. Band edges are those of the unstrained bulk crystals in HSE06, plus any spin–orbit shift from r²SCAN in VASP, lined up by the atoms' potentials in each slab's middle, and followed to the interface along any field there.", "check_against_measurements": {"summary": "The valence offsets were compared with published measurements on 103 pairs, whatever face was measured, and the conduction offsets on 40, many of them derived from measured gaps. They were 0.91 and 0.93 eV off (root mean square). Half of the valence offsets were within 0.38 eV, but 19 missed by over 1 eV, and the worst by 3.9 eV. Sorted afterwards, those with a face that is said to be made neutral by a partly filled plane, or with a warning of a field, did no better than predicting no change, and those with a gap of over 6 eV were about 1.2 eV off. The work and the dipole are unchecked. About a fifth of the library was added after this comparison: most of its magnets, ordered alloys and semimetals, every crystal of over 24 atoms, and those with Pr, Nd or a noble gas.", "properties": {"valence offset": {"bar": "missed, with a mean error in a change of 0.92 eV, against a bar of 0.35 and 1.76 for predicting no change", "least_change_taken_as_resolved": "0.95 eV"}, "conduction offset": {"bar": "missed, with a mean error in a change of 0.70 eV, against a bar of 0.35 and 1.42 for predicting no change", "least_change_taken_as_resolved": "0.95 eV"}}}, "known_limit": "Our DFT code often warns that a k-mesh, which is shifted off Γ, lacks the crystal's symmetry. For 107 bulk crystals with that warning, the HSE06 gaps were within 0.1 eV of VASP's. Its effect on the slabs is untested.", "warnings": ["AlGa₃N₄ is a small ordered cell, which stands for a crystal whose mixed atoms are usually disordered. Its gap and band edges may differ from a random one's by a few tenths of an eV.", "Nothing tests how far the two crystals would react in time, or whether this interface could be grown. Other faces, endings or oxygen contents can give very different values."], "caution": "Some of these results are doubtful; see the notes after them.", "substrate": {"formula": "AgCoO2", "space_group": "P6_3/mmc", "lattice_lengths_A": [2.853, 2.853, 12.242], "face": "(0001)", "cells_in_the_ending": 2, "outer_planes_before_relaxing": "Ag, O₂ at 2.1 Å", "on_the_relaxed_bare_face": "each element's outermost atom lies at a depth of 0.0 Å for Ag, 1.7 Å for O and 2.7 Å for Co", "hse06_gap_eV": 2.8, "r2scan_rvv10_gap_without_spin_orbit_coupling_eV": 1.12, "spin_orbit_coupling_included": true, "bare_ionisation_energy_eV": 5.26, "bare_electron_affinity_eV": 2.47}, "film": {"formula": "AlGa3N4", "space_group": "Cm", "lattice_lengths_A": [11.642, 3.161, 5.475], "face": "(010)", "cells_in_the_ending": 1, "outer_planes_before_relaxing": "AlGa₃N₄, AlGa₃N₄ at 1.6 Å", "on_the_relaxed_bare_face": "each element's outermost atom lies at a depth of 0.0 Å for N, 0.2 Å for Ga and 0.3 Å for Al", "note": "The lattice lengths are the unstrained crystal's, and the bare levels the strained film's.", "hse06_gap_eV": 3.73, "r2scan_rvv10_gap_without_spin_orbit_coupling_eV": 2.87, "spin_orbit_coupling_included": true, "bare_ionisation_energy_eV": 6.68, "bare_electron_affinity_eV": 2.95}, "fit": "1 cell of AlGa₃N₄(010) on 8 of AgCoO₂(0001), with [001] along [1-210], in 56.4 Å² and 224 atoms; the film is strained by +4.2% and −3.8% in the plane and −0.2% along its normal", "values": {"valence_offset_eV": -1.16, "conduction_offset_eV": -0.22, "work_of_separation_J_per_m2": 2.11, "shortest_distance_across_A": 2.1, "interface_dipole_eV": 0.26, "alignment": "staggered (type II), with the lower conduction edge in AlGa₃N₄ and the higher valence edge in AgCoO₂"}, "standard_errors": {}, "definitions": {"valence_offset_eV": "The film's valence edge less the substrate's.", "conduction_offset_eV": "The film's conduction edge less the substrate's.", "work_of_separation_J_per_m2": "The energy to part the interface into two relaxed slabs, with the film still strained.", "shortest_distance_across_A": "The shortest distance between an atom of the substrate and one of the film.", "interface_dipole_eV": "How far joining raises the film's levels against the substrate's, from where a common vacuum level puts them."}, "search": ["the learned potential PET-MAD, with D3's dispersion, relaxed 32 placings, and has a work of separation of 2.07 J/m² for this one", "AgCoO₂(0001) is made neutral by a partly filled outer plane, and ends, before relaxing and in 2 cells of its face, in Ag, O₂ at 2.1 Å", "AlGa₃N₄ ends, before relaxing and in one cell of its face, in AlGa₃N₄, AlGa₃N₄ at 1.6 Å", "AlGa₃N₄'s indices are on its ordered cell's axes, and its (010) is the (11-20) face of its parent wurtzite"], "other_endings": [], "bonding": "shortest distance across 2.10 Å (N–Ag, the film's atom first); contacts within 1.17 times their covalent radii and 0.7 Å of both atoms' shortest: N–Ag 7.1 per nm² at 2.10–2.12 Å, Ga–Ag 5.3 per nm² at 2.60–2.61 Å, Al–Ag 1.8 per nm² at 2.65 Å", "structure": {"cell_A": [[2.853, 4.941, 0.0], [-8.559, 4.941, 0.0], [0.0, 0.0, 56.0]], "symbols": "Ag O O Co Co O O Ag Ag O O Co Co O O Ag Ag O O Co Co O O Ag Ag O O Co Co O O Ag Ag O O Co Co O O Ag Ag O O Co Co O O Ag Ag O O Co Co O O Ag Ag O O Co Co O O Ag Ag O O Co Co O O Ag Ag O O Co Co O O Ag Ag O O Co Co O O Ag Ag O O Co Co O O Ag Ag O O Co Co O O Ag Ag O O Co Co O O Ag Ag O O Co Co O O Ag Ag O O Co Co O O Ag Ga Ga Ga Al N N N N Ga Ga Ga Al N N N N Ga Ga Ga Al N N N N Ga Ga Ga Al N N N N Ga Ga Ga Al N N N N Ga Ga Ga Al N N N N Ga Ga Ga Al N N N N Ga Ga Ga Al N N N N Ga Ga Ga Al N N N N Ga Ga Ga Al N N N N Ga Ga Ga Al N N N N Ga Ga Ga Al N N N N", "substrate_atoms": 128, "positions_from_the_learned_potential_A": [[-7.12, 5.61, 6.65], [-7.13, 4.15, 8.37], [-5.71, 6.56, 8.33], [-5.71, 4.94, 9.33], [-4.28, 7.42, 9.27], [-4.28, 5.78, 10.25], [-5.71, 8.22, 10.24], [-4.28, 5.76, 12.34], [-5.71, 8.24, 12.34], [-4.28, 5.76, 14.45], [-5.71, 8.24, 14.45], [-5.71, 4.94, 15.41], [-4.28, 7.41, 15.41], [-4.28, 9.06, 16.36], [-5.71, 6.59, 16.36], [-4.28, 9.06, 18.47], [-5.71, 6.59, 18.47], [-4.28, 9.06, 20.57], [-5.71, 6.59, 20.57], [-5.71, 4.94, 21.53], [-4.28, 7.41, 21.53], [-4.28, 5.76, 22.48], [-5.71, 8.24, 22.48], [-4.28, 5.76, 24.59], [-5.71, 8.24, 24.59], [-4.3, 5.77, 26.67], [-5.72, 8.25, 26.67], [-5.71, 4.96, 27.63], [-4.29, 7.41, 27.61], [-7.13, 4.13, 28.58], [-5.72, 6.59, 28.56], [-3.74, 8.17, 30.37], [-4.27, 5.61, 6.65], [-4.28, 4.15, 8.37], [-2.85, 6.56, 8.33], [-2.85, 4.94, 9.33], [-4.28, 2.48, 9.27], [-1.43, 5.78, 10.25], [-2.85, 8.22, 10.24], [-1.43, 5.76, 12.34], [-5.71, 3.29, 12.34], [-1.43, 5.76, 14.45], [-5.71, 3.29, 14.45], [-2.85, 4.94, 15.41], [-1.43, 7.41, 15.41], [-4.28, 4.12, 16.36], [-2.85, 6.59, 16.36], [-4.28, 4.12, 18.47], [-2.85, 6.59, 18.47], [-4.28, 4.12, 20.57], [-2.85, 6.59, 20.57], [-2.85, 4.94, 21.53], [-1.43, 7.41, 21.53], [-1.43, 5.76, 22.48], [-5.71, 3.29, 22.48], [-1.43, 5.76, 24.59], [-5.71, 3.29, 24.59], [-1.44, 5.78, 26.67], [-5.7, 3.3, 26.68], [-2.85, 4.95, 27.62], [-1.45, 7.41, 27.63], [-4.28, 4.11, 28.59], [-2.86, 6.6, 28.56], [-3.24, 4.05, 30.38], [1.43, 5.61, 6.65], [1.43, 4.15, 8.37], [-0.0, 1.62, 8.33], [-0.0, 0.0, 9.33], [1.43, 2.48, 9.27], [-7.13, 5.78, 10.25], [-0.0, 3.28, 10.24], [-7.13, 5.76, 12.34], [-0.0, 3.29, 12.34], [-7.13, 5.76, 14.45], [-0.0, 3.29, 14.45], [0.0, 0.0, 15.41], [-7.13, 7.41, 15.41], [1.43, 4.12, 16.36], [-0.0, 1.65, 16.36], [1.43, 4.12, 18.47], [-0.0, 1.65, 18.47], [1.43, 4.12, 20.57], [-0.0, 1.65, 20.57], [0.0, 0.0, 21.53], [-7.13, 7.41, 21.53], [-7.13, 5.76, 22.48], [-0.0, 3.29, 22.48], [-7.13, 5.76, 24.59], [-0.0, 3.29, 24.59], [-7.14, 5.76, 26.68], [-0.02, 3.3, 26.67], [2.83, 4.94, 27.63], [1.43, 2.48, 27.61], [1.42, 4.13, 28.56], [-0.0, 1.64, 28.58], [-7.51, 6.56, 30.37], [-1.42, 5.61, 6.65], [-1.43, 4.15, 8.37], [-0.0, 6.56, 8.33], [-0.0, 4.94, 9.33], [-1.43, 2.48, 9.27], [-1.43, 0.84, 10.25], [-2.85, 3.28, 10.24], [-1.43, 0.82, 12.34], [-2.85, 3.29, 12.34], [-1.43, 0.82, 14.45], [-2.85, 3.29, 14.45], [-0.0, 4.94, 15.41], [-1.43, 2.47, 15.41], [-1.43, 4.12, 16.36], [-0.0, 6.59, 16.36], [-1.43, 4.12, 18.47], [-0.0, 6.59, 18.47], [-1.43, 4.12, 20.57], [-0.0, 6.59, 20.57], [-0.0, 4.94, 21.53], [-1.43, 2.47, 21.53], [-1.43, 0.82, 22.48], [-2.85, 3.29, 22.48], [-1.43, 0.82, 24.59], [-2.85, 3.29, 24.59], [-1.42, 0.83, 26.68], [-2.86, 3.29, 26.68], [-0.01, 4.94, 27.61], [-1.44, 2.49, 27.63], [-1.44, 4.12, 28.56], [-2.85, 1.65, 28.59], [0.56, 5.68, 30.37], [-3.12, 8.34, 49.09], [-7.38, 5.94, 49.08], [1.15, 5.85, 49.09], [-3.09, 3.45, 49.07], [-4.8, 9.06, 49.25], [-0.28, 2.07, 49.35], [-0.49, 6.62, 49.28], [-4.51, 4.49, 49.32], [-0.29, 3.19, 47.79], [-1.5, 6.02, 47.78], [-4.56, 5.65, 47.79], [-5.76, 8.49, 47.76], [-1.98, 4.11, 47.73], [-3.15, 6.98, 47.74], [-6.21, 6.65, 47.74], [1.17, 4.49, 47.75], [-3.15, 8.12, 46.14], [-7.2, 6.03, 46.14], [1.14, 5.63, 46.14], [-2.92, 3.56, 46.14], [-4.85, 9.06, 46.15], [-0.31, 2.05, 46.18], [-0.52, 6.64, 46.16], [-4.55, 4.5, 46.17], [-0.3, 3.17, 44.59], [-1.48, 6.03, 44.59], [-4.57, 5.63, 44.59], [-5.77, 8.51, 44.59], [-1.99, 4.11, 44.59], [-3.16, 6.98, 44.59], [-6.22, 6.64, 44.59], [1.15, 4.48, 44.59], [-3.15, 8.11, 43.01], [-7.19, 6.03, 43.01], [1.13, 5.63, 43.01], [-2.91, 3.57, 43.01], [-4.84, 9.06, 43.01], [-0.31, 2.04, 43.01], [-0.51, 6.64, 43.01], [-4.56, 4.48, 43.01], [-0.3, 3.17, 41.43], [-1.48, 6.03, 41.43], [-4.57, 5.63, 41.43], [-5.77, 8.51, 41.43], [-1.99, 4.11, 41.43], [-3.16, 6.98, 41.43], [-6.22, 6.64, 41.43], [1.15, 4.48, 41.43], [-3.15, 8.11, 39.85], [-7.19, 6.03, 39.86], [1.13, 5.63, 39.86], [-2.91, 3.57, 39.86], [-4.84, 9.06, 39.86], [-0.31, 2.04, 39.85], [-0.51, 6.64, 39.86], [-4.56, 4.48, 39.85], [-0.3, 3.17, 38.28], [-1.48, 6.03, 38.28], [-4.57, 5.63, 38.28], [-5.77, 8.51, 38.28], [-1.99, 4.11, 38.28], [-3.16, 6.98, 38.28], [-6.22, 6.64, 38.28], [1.15, 4.48, 38.28], [-3.15, 8.11, 36.72], [-7.2, 6.03, 36.72], [1.13, 5.63, 36.72], [-2.91, 3.56, 36.72], [-4.85, 9.06, 36.71], [-0.31, 2.04, 36.7], [-0.51, 6.64, 36.7], [-4.55, 4.48, 36.7], [-0.3, 3.18, 35.15], [-1.5, 6.03, 35.15], [-4.57, 5.64, 35.15], [-5.77, 8.5, 35.16], [-2.0, 4.12, 35.14], [-3.16, 6.99, 35.13], [-6.22, 6.64, 35.14], [1.15, 4.49, 35.13], [-3.15, 8.12, 33.56], [-7.2, 6.02, 33.57], [1.13, 5.64, 33.56], [-2.92, 3.57, 33.58], [-4.84, 9.06, 33.57], [-0.31, 2.04, 33.55], [-0.51, 6.66, 33.55], [-4.55, 4.48, 33.55], [-0.29, 3.22, 32.04], [-1.52, 6.02, 32.05], [-4.56, 5.67, 32.04], [-5.83, 8.46, 32.12], [-1.94, 4.14, 32.06], [-3.15, 6.98, 31.99], [-6.19, 6.64, 32.03], [1.17, 4.48, 32.0]], "relaxed_positions_A": [[-7.12, 5.61, 6.65], [-7.13, 4.15, 8.37], [-5.71, 6.56, 8.33], [-5.71, 4.94, 9.33], [-4.28, 7.42, 9.27], [-4.28, 5.78, 10.25], [-5.71, 8.22, 10.24], [-4.28, 5.76, 12.34], [-5.71, 8.24, 12.34], [-4.28, 5.76, 14.45], [-5.71, 8.24, 14.45], [-5.71, 4.94, 15.41], [-4.28, 7.41, 15.41], [-4.28, 9.06, 16.36], [-5.71, 6.59, 16.36], [-4.28, 9.06, 18.47], [-5.71, 6.59, 18.47], [-4.28, 9.06, 20.57], [-5.71, 6.59, 20.57], [-5.71, 4.94, 21.53], [-4.28, 7.41, 21.53], [-4.28, 5.76, 22.48], [-5.71, 8.24, 22.48], [-4.28, 5.76, 24.59], [-5.71, 8.24, 24.59], [-4.31, 5.78, 26.69], [-5.74, 8.25, 26.69], [-5.73, 4.97, 27.66], [-4.31, 7.41, 27.64], [-7.15, 4.13, 28.61], [-5.74, 6.59, 28.61], [-3.72, 8.14, 30.35], [-4.27, 5.61, 6.65], [-4.28, 4.15, 8.37], [-2.85, 6.56, 8.33], [-2.85, 4.94, 9.33], [-4.28, 2.48, 9.27], [-1.43, 5.78, 10.25], [-2.85, 8.22, 10.24], [-1.43, 5.76, 12.34], [-5.71, 3.29, 12.34], [-1.43, 5.76, 14.45], [-5.71, 3.29, 14.45], [-2.85, 4.94, 15.41], [-1.43, 7.41, 15.41], [-4.28, 4.12, 16.36], [-2.85, 6.59, 16.36], [-4.28, 4.12, 18.47], [-2.85, 6.59, 18.47], [-4.28, 4.12, 20.57], [-2.85, 6.59, 20.57], [-2.85, 4.94, 21.53], [-1.43, 7.41, 21.53], [-1.43, 5.76, 22.48], [-5.71, 3.29, 22.48], [-1.43, 5.76, 24.59], [-5.71, 3.29, 24.59], [-1.46, 5.78, 26.69], [-5.72, 3.3, 26.7], [-2.87, 4.96, 27.64], [-1.47, 7.41, 27.66], [-4.3, 4.12, 28.61], [-2.88, 6.6, 28.61], [-3.2, 4.07, 30.36], [1.43, 5.61, 6.65], [1.43, 4.15, 8.37], [-0.0, 1.62, 8.33], [-0.0, 0.0, 9.33], [1.43, 2.48, 9.27], [-7.13, 5.78, 10.25], [-0.0, 3.28, 10.24], [-7.13, 5.76, 12.34], [0.0, 3.29, 12.34], [-7.13, 5.76, 14.45], [0.0, 3.29, 14.45], [0.0, 0.0, 15.41], [-7.13, 7.41, 15.41], [1.43, 4.12, 16.36], [0.0, 1.65, 16.36], [1.43, 4.12, 18.47], [0.0, 1.65, 18.47], [1.43, 4.12, 20.57], [0.0, 1.65, 20.57], [0.0, 0.0, 21.53], [-7.13, 7.41, 21.53], [-7.13, 5.76, 22.48], [0.0, 3.29, 22.48], [-7.13, 5.76, 24.59], [0.0, 3.29, 24.59], [-7.15, 5.77, 26.69], [-0.03, 3.31, 26.69], [2.81, 4.94, 27.66], [1.41, 2.49, 27.64], [1.4, 4.14, 28.61], [-0.02, 1.65, 28.61], [-7.46, 6.57, 30.35], [-1.42, 5.61, 6.65], [-1.43, 4.15, 8.37], [-0.0, 6.56, 8.33], [-0.0, 4.94, 9.33], [-1.43, 2.48, 9.27], [-1.43, 0.84, 10.25], [-2.85, 3.28, 10.24], [-1.43, 0.82, 12.34], [-2.85, 3.29, 12.34], [-1.43, 0.82, 14.45], [-2.85, 3.29, 14.45], [0.0, 4.94, 15.41], [-1.43, 2.47, 15.41], [-1.43, 4.12, 16.36], [0.0, 6.59, 16.36], [-1.43, 4.12, 18.47], [0.0, 6.59, 18.47], [-1.43, 4.12, 20.57], [0.0, 6.59, 20.57], [0.0, 4.94, 21.53], [-1.43, 2.47, 21.53], [-1.43, 0.82, 22.48], [-2.85, 3.29, 22.48], [-1.43, 0.82, 24.59], [-2.85, 3.29, 24.59], [-1.44, 0.83, 26.69], [-2.87, 3.3, 26.7], [-0.03, 4.94, 27.64], [-1.45, 2.5, 27.66], [-1.46, 4.12, 28.62], [-2.87, 1.66, 28.61], [0.57, 5.64, 30.35], [-3.1, 8.33, 49.07], [-7.36, 5.93, 49.06], [1.17, 5.84, 49.06], [-3.07, 3.45, 49.04], [-4.78, 9.05, 49.22], [-0.26, 2.07, 49.33], [-0.47, 6.62, 49.26], [-4.49, 4.49, 49.29], [-0.27, 3.19, 47.77], [-1.47, 6.01, 47.75], [-4.54, 5.64, 47.77], [-5.74, 8.49, 47.74], [-1.96, 4.11, 47.7], [-3.13, 6.98, 47.72], [-6.19, 6.64, 47.72], [1.19, 4.48, 47.72], [-3.13, 8.11, 46.11], [-7.17, 6.02, 46.11], [1.16, 5.63, 46.11], [-2.9, 3.56, 46.11], [-4.83, 9.05, 46.13], [-0.29, 2.05, 46.15], [-0.5, 6.63, 46.14], [-4.53, 4.49, 46.15], [-0.28, 3.16, 44.56], [-1.46, 6.02, 44.56], [-4.55, 5.62, 44.56], [-5.75, 8.5, 44.56], [-1.97, 4.11, 44.56], [-3.14, 6.97, 44.56], [-6.2, 6.64, 44.56], [1.17, 4.48, 44.56], [-3.13, 8.1, 42.98], [-7.17, 6.02, 42.99], [1.15, 5.62, 42.98], [-2.89, 3.56, 42.99], [-4.82, 9.05, 42.99], [-0.29, 2.03, 42.98], [-0.49, 6.64, 42.99], [-4.54, 4.48, 42.98], [-0.28, 3.16, 41.41], [-1.46, 6.02, 41.41], [-4.55, 5.62, 41.41], [-5.75, 8.5, 41.41], [-1.97, 4.11, 41.41], [-3.14, 6.97, 41.41], [-6.2, 6.64, 41.41], [1.17, 4.48, 41.41], [-3.13, 8.1, 39.83], [-7.17, 6.02, 39.83], [1.15, 5.62, 39.83], [-2.89, 3.56, 39.83], [-4.82, 9.05, 39.83], [-0.29, 2.03, 39.83], [-0.49, 6.64, 39.83], [-4.54, 4.48, 39.83], [-0.28, 3.16, 38.25], [-1.46, 6.02, 38.25], [-4.55, 5.62, 38.25], [-5.75, 8.5, 38.25], [-1.97, 4.11, 38.25], [-3.14, 6.97, 38.25], [-6.2, 6.64, 38.26], [1.17, 4.48, 38.25], [-3.13, 8.11, 36.68], [-7.17, 6.02, 36.68], [1.16, 5.62, 36.68], [-2.89, 3.56, 36.68], [-4.82, 9.05, 36.69], [-0.29, 2.03, 36.68], [-0.49, 6.63, 36.68], [-4.53, 4.48, 36.68], [-0.28, 3.17, 35.1], [-1.47, 6.02, 35.11], [-4.55, 5.63, 35.11], [-5.75, 8.49, 35.12], [-1.97, 4.11, 35.12], [-3.14, 6.97, 35.11], [-6.19, 6.63, 35.12], [1.18, 4.48, 35.11], [-3.12, 8.1, 33.52], [-7.16, 6.01, 33.53], [1.17, 5.62, 33.52], [-2.88, 3.56, 33.53], [-4.81, 9.05, 33.55], [-0.28, 2.02, 33.53], [-0.47, 6.64, 33.54], [-4.53, 4.47, 33.53], [-0.25, 3.17, 31.96], [-1.45, 6.02, 31.96], [-4.52, 5.62, 31.96], [-5.75, 8.46, 32.03], [-1.9, 4.13, 32.04], [-3.11, 6.96, 31.97], [-6.15, 6.62, 32.01], [1.21, 4.46, 31.98]], "largest_force_eV_per_A": 0.045}, "notes_on_the_results": {"warnings": ["Alone, the slab of AgCoO₂ has states deep in its gap, as a face that isn't fully reconstructed does. Its bare levels, the dipole and the work may therefore be far from a real surface's, and so may the line-up where the crystals hardly bond.", "The joined cell has rearranged, moving an atom of Ag in AgCoO₂ by 3.5 Å, and another search could end elsewhere.", "Alone, the slab of AgCoO₂ has rearranged, moving an atom of Ag by 1.6 Å. Its bare levels are that slab's, and the work is measured against it."]}, "run_times": ["structure search with the learned potential PET-MAD and D3 (224 atoms): 703 s on 16 vCPUs (AMD EPYC).", "r²SCAN+rVV10 potentials and edges of a bulk crystal in our DFT code, 2 runs (8 atoms): 4 to 8 s each on 16 vCPUs (AMD EPYC, Intel Xeon).", "HSE06 band edges of a bulk crystal in our DFT code, 2 runs (8 atoms): 9 to 14 s each on 16 vCPUs (AMD EPYC, Intel Xeon).", "r²SCAN+rVV10 relaxation of a slab in our DFT code, 3 runs (96 to 224 atoms): 75 to 1,622 s each on 16 vCPUs (Intel Xeon).", "r²SCAN+rVV10 single point of a slab in our DFT code, 3 runs (96 to 224 atoms): 47 to 482 s each on 16 vCPUs (AMD EPYC, Intel Xeon)."]}